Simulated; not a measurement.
{"material": "Pnma ScAlO₃(110) on Cmc2₁ Si₂N₂O(010)", "family": "junctions of semiconductors and insulators", "design": {"substrate": "Si2N2O", "film": "ScAlO3", "fit": 1}, "method": "One abrupt interface between two stoichiometric slabs in vacuum, at 0 K, with the film strained to the substrate. Indices are on the axes of each space group's standard setting. Each crystal was relaxed beforehand in r²SCAN+rVV10 in VASP. The learned potential PET-MAD ranked its faces and endings, and with D3 chose the arrangement, and but for magnetic metals and some other magnets set the film's thinning and inner displacements and each slab's far face, which DFT holds as they are. r²SCAN+rVV10 in our DFT code (PAW, 480 eV, dipole correction) relaxed up to 6 Å on each side of the interface, and the same atoms of each slab alone, for up to three pairs of endings. The values are those of the pair with the highest work of separation less the cost of its two cuts, which is the potential's less what the bare slabs gain in DFT. Band edges are those of the unstrained bulk crystals in HSE06, plus any spin–orbit shift from r²SCAN in VASP, lined up by the atoms' potentials in each slab's middle, and followed to the interface along any field there.", "check_against_measurements": {"summary": "The valence offsets were compared with published measurements on 103 pairs, whatever face was measured, and the conduction offsets on 40, many of them derived from measured gaps. They were 0.91 and 0.93 eV off (root mean square). Half of the valence offsets were within 0.38 eV, but 19 missed by over 1 eV, and the worst by 3.9 eV. Sorted afterwards, those with a face that is said to be made neutral by a partly filled plane, or with a warning of a field, did no better than predicting no change, and those with a gap of over 6 eV were about 1.2 eV off. The work and the dipole are unchecked. About a fifth of the library was added after this comparison: most of its magnets, ordered alloys and semimetals, every crystal of over 24 atoms, and those with Pr, Nd or a noble gas.", "properties": {"valence offset": {"bar": "missed, with a mean error in a change of 0.92 eV, against a bar of 0.35 and 1.76 for predicting no change", "least_change_taken_as_resolved": "0.95 eV"}, "conduction offset": {"bar": "missed, with a mean error in a change of 0.70 eV, against a bar of 0.35 and 1.42 for predicting no change", "least_change_taken_as_resolved": "0.95 eV"}}}, "warnings": ["Nothing tests how far the two crystals would react in time, or whether this interface could be grown. Other faces, endings or oxygen contents can give very different values."], "caution": "Some of these results are doubtful; see the notes after them.", "substrate": {"formula": "Si2N2O", "space_group": "Cmc2_1", "lattice_lengths_A": [8.874, 5.489, 4.849], "face": "(010)", "cells_in_the_ending": 1, "outer_planes_before_relaxing": "Si₂N₂, O at 0.5 Å, O at 0.9 Å, Si₂N₂ at 1.3 Å", "on_the_relaxed_bare_face": "each element's outermost atom lies at a depth of 0.0 Å for N, 0.0 Å for O and 0.4 Å for Si", "hse06_gap_eV": 6.65, "r2scan_rvv10_gap_without_spin_orbit_coupling_eV": 5.54, "spin_orbit_coupling_included": false, "bare_ionisation_energy_eV": 7.91, "bare_electron_affinity_eV": 1.26}, "film": {"formula": "ScAlO3", "space_group": "Pnma", "lattice_lengths_A": [5.224, 7.183, 4.926], "face": "(110)", "cells_in_the_ending": 1, "outer_planes_before_relaxing": "Sc, O₂ at 0.4 Å, O at 0.8 Å, Al₂ at 1.4 Å (the cut goes through a plane of ScO₄, and leaves it partly filled, with O₂)", "on_the_relaxed_bare_face": "each element's outermost atom lies at a depth of 0.0 Å for O, 0.1 Å for Sc and 1.3 Å for Al", "note": "The lattice lengths are the unstrained crystal's, and the bare levels the strained film's.", "hse06_gap_eV": 6.54, "r2scan_rvv10_gap_without_spin_orbit_coupling_eV": 5.15, "spin_orbit_coupling_included": false, "bare_ionisation_energy_eV": 7.15, "bare_electron_affinity_eV": 0.61}, "fit": "1 cell of ScAlO₃(110) on 1 of Si₂N₂O(010), with [001] along [001], in 43.0 Å² and 160 atoms; the film is strained by −0.1% and −1.6% in the plane and +0.6% along its normal", "values": {"valence_offset_eV": -0.32, "conduction_offset_eV": -0.44, "work_of_separation_J_per_m2": 2.81, "shortest_distance_across_A": 1.6, "interface_dipole_eV": -1.09, "alignment": "staggered (type II), with the lower conduction edge in ScAlO₃ and the higher valence edge in Si₂N₂O"}, "standard_errors": {"work_of_separation_J_per_m2": 0.08, "valence_offset_eV": 0.6, "conduction_offset_eV": 0.6, "interface_dipole_eV": 0.38, "shortest_distance_across_A": 0.03}, "definitions": {"valence_offset_eV": "The film's valence edge less the substrate's.", "conduction_offset_eV": "The film's conduction edge less the substrate's.", "work_of_separation_J_per_m2": "The energy to part the interface into two relaxed slabs, with the film still strained.", "shortest_distance_across_A": "The shortest distance between an atom of the substrate and one of the film.", "interface_dipole_eV": "How far joining raises the film's levels against the substrate's, from where a common vacuum level puts them.", "standard_errors": "Rough allowances for tied endings, a field in a slab, charge in r²SCAN's bands or a semimetal's gap on the k-mesh. They aren't statistical, and leave out the method's own error."}, "search": ["the learned potential PET-MAD, with D3's dispersion, relaxed 64 placings of 4 pairs of endings, and has a work of separation of 2.84 J/m² for this one", "Si₂N₂O ends, before relaxing and in one cell of its face, in Si₂N₂, O at 0.5 Å, O at 0.9 Å, Si₂N₂ at 1.3 Å", "ScAlO₃ ends, before relaxing and in one cell of its face, in Sc, O₂ at 0.4 Å, O at 0.8 Å, Al₂ at 1.4 Å (the cut goes through a plane of ScO₄, and leaves it partly filled, with O₂)"], "other_endings": ["in the same DFT with ScAlO₃ ending in O₂, ScO at 0.6 Å, Al₂ at 1.2 Å, ScO at 1.9 Å (the cut goes through a plane of ScO₃, and leaves it partly filled, with O₂), which ranks 0.06 J/m² behind: valence offset −0.86 eV, conduction offset −0.97 eV, dipole −0.34 eV and work of separation 2.76 J/m², with a bare ionisation energy of 8.43 eV for ScAlO₃ and O–Si nearest across (its joined cell's furthest atom, of O, moved 1.16 Å)", "in the same DFT with Si₂N₂O ending in O, Si₂N₂ at 0.4 Å, Si₂N₂ at 1.9 Å, O at 2.3 Å and ScAlO₃ ending in O₂, ScO at 0.6 Å, Al₂ at 1.2 Å, ScO at 1.9 Å (the cut goes through a plane of ScO₃, and leaves it partly filled, with O₂), which ranks 0.06 J/m² behind: valence offset −1.52 eV, conduction offset −1.64 eV, dipole −0.50 eV and work of separation 2.96 J/m², with a bare ionisation energy of 7.41 eV for Si₂N₂O, a bare ionisation energy of 8.43 eV for ScAlO₃ and O–Si nearest across (its joined cell's furthest atom, of O, moved 0.39 Å)", "another pair of endings ties with the first, in this ranking or in the potential's alone, so its values could have come first"], "bonding": "shortest distance across 1.60 Å (O–Si, the film's atom first); contacts within 1.17 times their covalent radii and 0.7 Å of both atoms' shortest: O–Si 4.6 per nm² at 1.60–1.68 Å, Al–N 2.3 per nm² at 2.01 Å, Sc–O 2.3 per nm² at 2.15 Å, Sc–N 2.3 per nm² at 2.56 Å, Sc–Si 2.3 per nm² at 2.75 Å", "structure": {"cell_A": [[4.849, 0.0, 0.0], [0.0, 8.874, 0.0], [0.0, 0.0, 51.2]], "symbols": "N N Si Si O O Si Si N N N N Si Si O O Si Si N N N N Si Si O O Si Si N N N N Si Si O O Si Si N N N N Si Si O O Si Si N N N N Si Si O O Si Si N N N N Si Si O O Si Si N N Sc O O O Al Al O Sc O O O O Sc O Al Al O Sc O O O O Sc O Al Al O Sc O O O O Sc O Al Al O Sc O O O O Sc O Al Al O Sc O O O O Sc O Al Al O Sc O O O O Sc O Al Al O Sc O O O O Sc O Al Al O Sc O O O O Sc O Al Al O O O Sc", "substrate_atoms": 70, "positions_from_the_learned_potential_A": [[3.15, 6.3, 6.62], [3.15, 2.57, 6.62], [4.65, 5.89, 6.98], [4.65, 2.98, 6.98], [0.42, 4.44, 6.61], [2.53, 0.0, 7.52], [2.44, 7.27, 7.79], [2.44, 1.61, 7.79], [0.77, 6.82, 8.0], [0.77, 2.06, 8.01], [3.17, 1.9, 9.37], [3.17, 6.98, 9.37], [4.85, 1.57, 9.5], [4.85, 7.3, 9.5], [0.31, 8.87, 9.74], [2.67, 4.44, 10.24], [2.43, 2.86, 10.59], [2.43, 6.02, 10.59], [0.75, 2.5, 10.74], [0.75, 6.38, 10.74], [3.17, 6.37, 12.1], [3.17, 2.51, 12.1], [4.85, 6.0, 12.25], [4.85, 2.87, 12.25], [0.25, 4.44, 12.59], [2.68, 0.0, 13.0], [2.42, 7.31, 13.34], [2.42, 1.57, 13.34], [0.75, 6.94, 13.48], [0.75, 1.93, 13.48], [3.17, 1.93, 14.85], [3.17, 6.94, 14.85], [4.85, 1.57, 15.0], [4.85, 7.31, 15.0], [0.25, 0.0, 15.34], [2.68, 4.44, 15.74], [2.42, 2.87, 16.08], [2.42, 6.0, 16.08], [0.75, 2.51, 16.23], [0.75, 6.37, 16.23], [3.17, 6.37, 17.59], [3.17, 2.51, 17.59], [4.85, 6.0, 17.74], [4.85, 2.87, 17.74], [0.25, 4.44, 18.08], [2.68, 0.0, 18.48], [2.42, 7.31, 18.82], [2.42, 1.57, 18.82], [0.75, 6.94, 18.97], [0.75, 1.93, 18.97], [3.14, 1.94, 20.34], [3.21, 6.92, 20.31], [4.82, 1.57, 20.49], [0.02, 7.31, 20.48], [0.24, 0.0, 20.81], [2.66, 4.42, 21.29], [2.36, 2.85, 21.6], [2.5, 6.01, 21.58], [0.68, 2.49, 21.76], [0.83, 6.38, 21.69], [3.3, 6.48, 23.04], [3.05, 2.44, 23.09], [0.12, 6.07, 23.21], [4.72, 2.75, 23.28], [0.02, 4.4, 23.57], [2.49, 0.02, 24.06], [2.47, 7.31, 24.3], [2.21, 1.58, 24.37], [0.93, 6.66, 24.54], [0.56, 1.98, 24.64], [4.66, 4.35, 44.46], [4.24, 6.28, 44.59], [1.79, 4.44, 44.29], [0.43, 2.32, 44.01], [1.99, 2.88, 43.28], [4.48, 7.3, 43.23], [3.6, 3.88, 42.78], [2.23, 5.56, 42.56], [2.66, 1.34, 42.63], [0.47, 8.62, 42.42], [2.95, 7.48, 42.36], [0.29, 5.98, 42.14], [4.57, 1.68, 42.2], [1.2, 3.54, 41.78], [4.51, 4.39, 41.18], [2.05, 8.86, 41.44], [3.03, 5.37, 40.68], [4.38, 7.2, 40.48], [3.91, 2.8, 40.42], [1.14, 1.25, 40.31], [3.53, 0.19, 40.23], [1.48, 7.51, 40.07], [1.97, 3.12, 39.88], [0.58, 4.97, 39.7], [2.07, 5.93, 39.16], [4.49, 1.47, 39.22], [3.57, 6.87, 38.61], [2.19, 8.68, 38.42], [2.65, 4.33, 38.3], [0.57, 2.78, 38.14], [2.99, 1.71, 38.09], [0.23, 0.16, 37.93], [4.61, 4.68, 37.81], [1.15, 6.49, 37.62], [4.5, 7.45, 37.05], [2.07, 3.01, 37.05], [2.99, 8.4, 36.48], [4.39, 1.34, 36.3], [3.92, 5.86, 36.17], [1.16, 4.32, 36.01], [3.58, 3.24, 35.97], [1.49, 1.7, 35.81], [1.96, 6.22, 35.68], [0.57, 8.03, 35.5], [2.07, 0.11, 34.93], [4.5, 4.55, 34.93], [3.57, 1.06, 34.35], [2.19, 2.87, 34.17], [2.65, 7.4, 34.04], [0.57, 5.85, 33.89], [2.99, 4.78, 33.84], [0.23, 3.23, 33.68], [4.61, 7.75, 33.56], [1.15, 0.69, 33.37], [4.5, 1.64, 32.8], [2.07, 6.08, 32.8], [2.99, 2.6, 32.23], [4.39, 4.41, 32.04], [3.92, 0.06, 31.92], [1.16, 7.39, 31.76], [3.58, 6.31, 31.72], [1.49, 4.77, 31.56], [1.96, 0.42, 31.43], [0.57, 2.23, 31.25], [2.07, 3.17, 30.68], [4.5, 7.63, 30.69], [3.57, 4.11, 30.11], [2.17, 5.97, 29.97], [2.66, 1.63, 29.73], [0.61, 0.04, 29.68], [2.99, 7.86, 29.59], [0.2, 6.3, 29.49], [4.65, 1.89, 29.3], [1.14, 3.75, 29.15], [4.5, 4.73, 28.66], [2.07, 0.23, 28.44], [2.9, 5.63, 28.06], [4.34, 7.44, 27.82], [4.12, 3.25, 27.46], [1.12, 1.56, 27.53], [3.71, 0.47, 27.56], [1.4, 7.81, 27.32], [2.11, 3.33, 27.32], [0.35, 5.49, 27.13], [1.86, 6.22, 26.59], [4.53, 1.62, 26.42], [3.31, 6.91, 25.7], [2.27, 4.58, 25.76], [2.97, 2.04, 25.69], [4.19, 4.85, 25.57]], "relaxed_positions_A": [[3.15, 6.3, 6.62], [3.15, 2.57, 6.62], [4.65, 5.89, 6.98], [4.65, 2.98, 6.98], [0.42, 4.44, 6.61], [2.53, 0.0, 7.52], [2.44, 7.27, 7.79], [2.44, 1.61, 7.79], [0.77, 6.82, 8.0], [0.77, 2.06, 8.01], [3.17, 1.9, 9.37], [3.17, 6.98, 9.37], [4.85, 1.57, 9.5], [4.85, 7.3, 9.5], [0.31, 8.87, 9.74], [2.67, 4.44, 10.24], [2.43, 2.86, 10.59], [2.43, 6.02, 10.59], [0.75, 2.5, 10.74], [0.75, 6.38, 10.74], [3.17, 6.37, 12.1], [3.17, 2.51, 12.1], [4.85, 6.0, 12.25], [4.85, 2.87, 12.25], [0.25, 4.44, 12.59], [2.68, 0.0, 13.0], [2.42, 7.31, 13.34], [2.42, 1.57, 13.34], [0.75, 6.94, 13.48], [0.75, 1.93, 13.48], [3.17, 1.93, 14.85], [3.17, 6.94, 14.85], [4.85, 1.57, 15.0], [4.85, 7.31, 15.0], [0.25, 0.0, 15.34], [2.68, 4.44, 15.74], [2.42, 2.87, 16.08], [2.42, 6.0, 16.08], [0.75, 2.51, 16.23], [0.75, 6.37, 16.23], [3.17, 6.37, 17.59], [3.17, 2.51, 17.59], [4.85, 6.0, 17.74], [4.85, 2.87, 17.74], [0.25, 4.44, 18.08], [2.68, 0.0, 18.48], [2.42, 7.31, 18.82], [2.42, 1.57, 18.82], [0.75, 6.94, 18.97], [0.75, 1.93, 18.97], [3.14, 1.94, 20.35], [3.21, 6.93, 20.32], [4.82, 1.57, 20.49], [0.02, 7.31, 20.48], [0.25, 0.01, 20.83], [2.67, 4.42, 21.3], [2.36, 2.85, 21.6], [2.5, 6.02, 21.58], [0.68, 2.49, 21.76], [0.83, 6.38, 21.69], [3.3, 6.48, 23.05], [3.05, 2.45, 23.11], [0.12, 6.08, 23.21], [4.72, 2.76, 23.29], [0.03, 4.41, 23.57], [2.48, 0.02, 24.07], [2.46, 7.31, 24.31], [2.21, 1.59, 24.38], [0.92, 6.65, 24.56], [0.56, 1.99, 24.66], [4.67, 4.33, 44.48], [4.24, 6.26, 44.61], [1.79, 4.42, 44.31], [0.43, 2.3, 44.03], [1.99, 2.86, 43.3], [4.48, 7.28, 43.25], [3.6, 3.86, 42.8], [2.23, 5.54, 42.58], [2.66, 1.32, 42.65], [0.47, 8.6, 42.44], [2.95, 7.46, 42.38], [0.29, 5.96, 42.16], [4.57, 1.66, 42.22], [1.2, 3.52, 41.8], [4.51, 4.37, 41.2], [2.05, 8.85, 41.46], [3.03, 5.35, 40.7], [4.38, 7.18, 40.49], [3.91, 2.78, 40.44], [1.14, 1.23, 40.33], [3.53, 0.17, 40.25], [1.48, 7.49, 40.09], [1.97, 3.1, 39.9], [0.58, 4.95, 39.72], [2.07, 5.91, 39.18], [4.49, 1.45, 39.24], [3.57, 6.85, 38.63], [2.19, 8.66, 38.44], [2.65, 4.31, 38.32], [0.57, 2.76, 38.16], [2.99, 1.69, 38.11], [0.23, 0.14, 37.95], [4.61, 4.67, 37.83], [1.15, 6.48, 37.64], [4.5, 7.43, 37.07], [2.07, 2.99, 37.07], [2.99, 8.38, 36.5], [4.39, 1.32, 36.31], [3.92, 5.84, 36.19], [1.16, 4.3, 36.03], [3.58, 3.22, 35.99], [1.49, 1.68, 35.83], [1.96, 6.2, 35.7], [0.57, 8.01, 35.52], [2.07, 0.09, 34.95], [4.5, 4.53, 34.95], [3.57, 1.05, 34.37], [2.19, 2.85, 34.19], [2.65, 7.38, 34.06], [0.57, 5.83, 33.91], [2.99, 4.76, 33.86], [0.23, 3.21, 33.7], [4.61, 7.74, 33.58], [1.15, 0.67, 33.39], [4.5, 1.62, 32.82], [2.07, 6.06, 32.82], [2.99, 2.58, 32.25], [4.39, 4.39, 32.06], [3.92, 0.04, 31.94], [1.16, 7.37, 31.78], [3.58, 6.29, 31.73], [1.49, 4.75, 31.58], [1.96, 0.4, 31.45], [0.57, 2.21, 31.27], [2.07, 3.15, 30.7], [4.5, 7.62, 30.7], [3.58, 4.09, 30.13], [2.17, 5.96, 29.98], [2.66, 1.6, 29.76], [0.61, 0.02, 29.7], [2.99, 7.84, 29.61], [0.21, 6.29, 29.51], [4.64, 1.88, 29.3], [1.15, 3.74, 29.16], [4.51, 4.71, 28.68], [2.07, 0.22, 28.46], [2.92, 5.62, 28.07], [4.34, 7.42, 27.83], [4.11, 3.22, 27.51], [1.12, 1.55, 27.55], [3.71, 0.46, 27.59], [1.4, 7.79, 27.35], [2.1, 3.32, 27.31], [0.36, 5.45, 27.14], [1.87, 6.21, 26.61], [4.53, 1.61, 26.43], [3.31, 6.92, 25.71], [2.3, 4.57, 25.76], [2.98, 2.03, 25.71], [4.22, 4.87, 25.56]], "largest_force_eV_per_A": 0.054}, "notes_on_the_results": {"warnings": ["ScAlO₃'s bare levels, and so the dipole, are those of its partly filled plane, and may be far from a real surface's. So may the line-up, where the crystals hardly bond.", "The joined cell has rearranged, moving an atom of O in ScAlO₃ by 2.7 Å, and another search could end elsewhere."]}, "run_times": ["structure search with the learned potential PET-MAD and D3 (160 atoms): 845 s on 16 vCPUs (AMD EPYC).", "r²SCAN+rVV10 potentials and edges of a bulk crystal in our DFT code, 2 runs (10 to 20 atoms): 5 to 12 s each on 16 vCPUs (AMD EPYC).", "HSE06 band edges of a bulk crystal in our DFT code, 2 runs (10 to 20 atoms): 7 to 11 s each on 16 vCPUs (AMD EPYC).", "r²SCAN+rVV10 relaxation of a slab in our DFT code, 7 runs (70 to 160 atoms): 43 to 543 s each on 16 vCPUs (AMD EPYC, Intel Xeon).", "r²SCAN+rVV10 single point of a slab in our DFT code, 7 runs (70 to 160 atoms): 72 to 384 s each on 16 vCPUs (AMD EPYC, Intel Xeon)."]}